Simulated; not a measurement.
{"series": "The ideal strength of spinel crystals in tension along [1 1 1]", "what_changes": "the crystal", "about": "These values are gathered from the members' own records, and the series may have further members that aren't given here. A pair of members is compared in the methods that have both. The methods disagree on it if two put it in opposite orders, each by more than any stated margin, and it's otherwise too close to tell if one is within that margin. Signs are counted likewise. A percentage is null where the mean size is within the margin. Agreement between methods doesn't show that they're right.", "quantities": [{"quantity": "the peak stress, in GPa", "methods_and_checks": ["The ideal strength is the first peak of the true stress against the engineering strain, along a path that keeps the cell's periodicity and the symmetry that the load leaves. It is an upper bound for a crystal with no defects, and real ones usually fail far below it. Each functional followed its own path in VASP 6.6.1 (a patched build), but any value of HSE06's is an estimate from a single point. On the cases calculated so far, the main method missed its check against published measurements, most of them taken from abstracts or at second hand: the limit in tension should be at least the strength of the best whiskers, nanowires and sheets, and was 2.4 times that at the median of 31 axes. But it was over 10% below in 5, mostly fcc metals along [1 1 0], whose measurements are themselves doubtful. Over all, the order was right in 84% of the pairs whose measurements differ by over 30%."], "members": [{"member": "spinel MgAl2O4", "r2SCAN": 46.2, "PBEsol": 43.2, "RPBE": 37.3, "HSE06": 45.3}, {"member": "spinel ZnGa2O4", "r2SCAN": 29.5, "PBEsol": 27.3, "RPBE": 19.8, "HSE06": 28.1}], "agreement": {"margin": 0.2, "all methods": {"on_each_member's_sign": {"agree": 2, "disagree": 0}, "on_each_pair's_order": {"agree": 1, "disagree": 0}}, "PBEsol against r2SCAN": {"on_each_member's_sign": {"agree": 2, "disagree": 0}, "on_each_pair's_order": {"agree": 1, "disagree": 0}, "mean_difference": -2.6, "mean_absolute_difference_as_percent_of_the_mean_size": 6.9, "mean_absolute_difference_in_changes_between_members_as_percent_of_their_mean_size": 4.8}, "RPBE against r2SCAN": {"on_each_member's_sign": {"agree": 2, "disagree": 0}, "on_each_pair's_order": {"agree": 1, "disagree": 0}, "mean_difference": -9.3, "mean_absolute_difference_as_percent_of_the_mean_size": 24.6, "mean_absolute_difference_in_changes_between_members_as_percent_of_their_mean_size": 4.8}, "HSE06 against r2SCAN": {"on_each_member's_sign": {"agree": 2, "disagree": 0}, "on_each_pair's_order": {"agree": 1, "disagree": 0}, "mean_difference": -1.15, "mean_absolute_difference_as_percent_of_the_mean_size": 3.0, "mean_absolute_difference_in_changes_between_members_as_percent_of_their_mean_size": 3.0}}}, {"quantity": "the strain at the peak, in per cent", "methods_and_checks": ["The ideal strength is the first peak of the true stress against the engineering strain, along a path that keeps the cell's periodicity and the symmetry that the load leaves. It is an upper bound for a crystal with no defects, and real ones usually fail far below it. Each functional followed its own path in VASP 6.6.1 (a patched build), but any value of HSE06's is an estimate from a single point. On the cases calculated so far, the main method missed its check against published measurements, most of them taken from abstracts or at second hand: the limit in tension should be at least the strength of the best whiskers, nanowires and sheets, and was 2.4 times that at the median of 31 axes. But it was over 10% below in 5, mostly fcc metals along [1 1 0], whose measurements are themselves doubtful. Over all, the order was right in 84% of the pairs whose measurements differ by over 30%."], "members": [{"member": "spinel MgAl2O4", "r2SCAN": 17.5, "PBEsol": 17.5, "RPBE": 17.5}, {"member": "spinel ZnGa2O4", "r2SCAN": 12.5, "PBEsol": 12.1, "RPBE": 10.0}], "agreement": {"margin": 2.0, "all methods": {"on_each_member's_sign": {"agree": 2, "disagree": 0}, "on_each_pair's_order": {"agree": 1, "disagree": 0}}, "PBEsol against r2SCAN": {"on_each_member's_sign": {"agree": 2, "disagree": 0}, "on_each_pair's_order": {"agree": 1, "disagree": 0}, "mean_difference": -0.2, "mean_absolute_difference_as_percent_of_the_mean_size": 1.3, "mean_absolute_difference_in_changes_between_members_as_percent_of_their_mean_size": 8.0}, "RPBE against r2SCAN": {"on_each_member's_sign": {"agree": 2, "disagree": 0}, "on_each_pair's_order": {"agree": 1, "disagree": 0}, "mean_difference": -1.25, "mean_absolute_difference_as_percent_of_the_mean_size": 8.3, "mean_absolute_difference_in_changes_between_members_as_percent_of_their_mean_size": 50.0}}}]}